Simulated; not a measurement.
{"series": "Diffusion of Cu in place of Ni, with one Ni vacancy, along grain boundaries of NiSi (MnP type)", "what_changes": "the boundary", "about": "These values are gathered from the members' own records, and the series may have further members that aren't given here. A pair of members is compared in the methods that have both. The methods disagree on it if two put it in opposite orders, each by more than any stated margin, and it's otherwise too close to tell if one is within that margin. Signs are counted likewise. A percentage is null where the mean size is within the margin. Agreement between methods doesn't show that they're right.", "quantities": [{"quantity": "migration barrier in the easiest direction, in eV", "methods_and_checks": ["r²SCAN forms and saddles in the DFT code, from a learned potential's search, with the other methods as single points on those structures, scaled to their own lattices. They're at 0 K, with one defect in a small periodic cell. Each migration barrier counts from the lowest state in its own cell, so a boundary that binds the mover can have a higher one than the crystal and still carry more. A migration barrier leaves out the cost of forming the defect. Antisites weren't sought beside a guest, while one of the host's own defects stands for any small group that was found with that atom less or more. Too few measurements could be compared to pass or fail our migration barriers in conducting compounds. The mean error of r²SCAN was 1.56 eV for 3 loosely measured activation energies of guests in films of TiN (205% of their size, with all of ours too high). Such measurements disagree widely, and a film may have open gaps between its grains."], "members": [{"member": "(011) twin boundary", "r²SCAN": 2.25, "PBEsol": 2.41, "RPBE": 2.19}, {"member": "(101) twin boundary", "note": "For Cu in place of Ni, with one Ni vacancy, at the boundary: its route along [010] passes a form with an atom on another element's site, and such routes weren't sought systematically. At the boundary a lone Ni vacancy's lowest route passes through antisites in r²SCAN. Those weren't sought systematically beside the guest, so the guest's barrier may be too high, and its values don't compare with that vacancy's.", "r²SCAN": 1.59, "PBEsol": 1.42, "RPBE": 1.35}, {"member": "(110) twin boundary", "r²SCAN": 2.11, "PBEsol": 2.14, "RPBE": 1.95}, {"member": "(111) twin boundary", "note": "At the boundary a lone Ni vacancy's lowest route passes through antisites in r²SCAN. Those weren't sought systematically beside the guest, so the guest's barrier may be too high, and its values don't compare with that vacancy's.", "r²SCAN": 2.06, "PBEsol": 2.04, "RPBE": 1.86}], "agreement": {"margin": 0.05, "all methods": {"on_each_member's_sign": {"agree": 4, "disagree": 0}, "on_each_pair's_order": {"agree": 5, "disagree": 0, "too_close_to_tell": 1}}, "PBEsol against r²SCAN": {"on_each_member's_sign": {"agree": 4, "disagree": 0}, "on_each_pair's_order": {"agree": 5, "disagree": 0, "too_close_to_tell": 1}, "mean_difference": 0.0, "mean_absolute_difference_as_percent_of_the_mean_size": 4.7, "mean_absolute_difference_in_changes_between_members_as_percent_of_their_mean_size": 51.2}, "RPBE against r²SCAN": {"on_each_member's_sign": {"agree": 4, "disagree": 0}, "on_each_pair's_order": {"agree": 5, "disagree": 0, "too_close_to_tell": 1}, "mean_difference": -0.165, "mean_absolute_difference_as_percent_of_the_mean_size": 8.2, "mean_absolute_difference_in_changes_between_members_as_percent_of_their_mean_size": 28.6}}}, {"quantity": "segregation energy of the lowest state, in eV (negative where it's bound)", "methods_and_checks": ["r²SCAN forms and saddles in the DFT code, from a learned potential's search, with the other methods as single points on those structures, scaled to their own lattices. They're at 0 K, with one defect in a small periodic cell. Each migration barrier counts from the lowest state in its own cell, so a boundary that binds the mover can have a higher one than the crystal and still carry more. A migration barrier leaves out the cost of forming the defect. Antisites weren't sought beside a guest, while one of the host's own defects stands for any small group that was found with that atom less or more. Too few measurements could be compared to pass or fail our migration barriers in conducting compounds. The mean error of r²SCAN was 1.56 eV for 3 loosely measured activation energies of guests in films of TiN (205% of their size, with all of ours too high). Such measurements disagree widely, and a film may have open gaps between its grains. "], "members": [{"member": "(011) twin boundary", "r²SCAN": -0.5, "PBEsol": -0.49, "RPBE": -0.46}, {"member": "(101) twin boundary", "note": "For Cu in place of Ni, with one Ni vacancy, at the boundary: its route along [010] passes a form with an atom on another element's site, and such routes weren't sought systematically. At the boundary a lone Ni vacancy's lowest route passes through antisites in r²SCAN. Those weren't sought systematically beside the guest, so the guest's barrier may be too high, and its values don't compare with that vacancy's.", "r²SCAN": -1.05, "PBEsol": -0.76, "RPBE": -0.81}, {"member": "(110) twin boundary", "r²SCAN": -0.65, "PBEsol": -0.6, "RPBE": -0.61}, {"member": "(111) twin boundary", "note": "At the boundary a lone Ni vacancy's lowest route passes through antisites in r²SCAN. Those weren't sought systematically beside the guest, so the guest's barrier may be too high, and its values don't compare with that vacancy's.", "r²SCAN": -0.77, "PBEsol": -0.79, "RPBE": -0.68}], "agreement": {"margin": 0.05, "all methods": {"on_each_member's_sign": {"agree": 4, "disagree": 0}, "on_each_pair's_order": {"agree": 5, "disagree": 0, "too_close_to_tell": 1}}, "PBEsol against r²SCAN": {"on_each_member's_sign": {"agree": 4, "disagree": 0}, "on_each_pair's_order": {"agree": 5, "disagree": 0, "too_close_to_tell": 1}, "mean_difference": 0.0825, "mean_absolute_difference_as_percent_of_the_mean_size": 12.5, "mean_absolute_difference_in_changes_between_members_as_percent_of_their_mean_size": 54.8}, "RPBE against r²SCAN": {"on_each_member's_sign": {"agree": 4, "disagree": 0}, "on_each_pair's_order": {"agree": 6, "disagree": 0}, "mean_difference": 0.102, "mean_absolute_difference_as_percent_of_the_mean_size": 13.8, "mean_absolute_difference_in_changes_between_members_as_percent_of_their_mean_size": 36.7}}}, {"quantity": "migration barrier in the easiest direction less the perfect crystal's, in eV", "methods_and_checks": ["r²SCAN forms and saddles in the DFT code, from a learned potential's search, with the other methods as single points on those structures, scaled to their own lattices. They're at 0 K, with one defect in a small periodic cell. Each migration barrier counts from the lowest state in its own cell, so a boundary that binds the mover can have a higher one than the crystal and still carry more. A migration barrier leaves out the cost of forming the defect. Antisites weren't sought beside a guest, while one of the host's own defects stands for any small group that was found with that atom less or more. Too few measurements could be compared to pass or fail our migration barriers in conducting compounds. The mean error of r²SCAN was 1.56 eV for 3 loosely measured activation energies of guests in films of TiN (205% of their size, with all of ours too high). Such measurements disagree widely, and a film may have open gaps between its grains."], "members": [{"member": "(011) twin boundary", "r²SCAN": -0.25, "PBEsol": -0.12, "RPBE": -0.11}, {"member": "(101) twin boundary", "note": "For Cu in place of Ni, with one Ni vacancy, at the boundary: its route along [010] passes a form with an atom on another element's site, and such routes weren't sought systematically. At the boundary a lone Ni vacancy's lowest route passes through antisites in r²SCAN. Those weren't sought systematically beside the guest, so the guest's barrier may be too high, and its values don't compare with that vacancy's.", "r²SCAN": -0.9, "PBEsol": -1.1, "RPBE": -0.95}, {"member": "(110) twin boundary", "r²SCAN": -0.38, "PBEsol": -0.38, "RPBE": -0.35}, {"member": "(111) twin boundary", "note": "At the boundary a lone Ni vacancy's lowest route passes through antisites in r²SCAN. Those weren't sought systematically beside the guest, so the guest's barrier may be too high, and its values don't compare with that vacancy's.", "r²SCAN": -0.43, "PBEsol": -0.49, "RPBE": -0.44}], "agreement": {"margin": 0.05, "all methods": {"on_each_member's_sign": {"agree": 4, "disagree": 0}, "on_each_pair's_order": {"agree": 5, "disagree": 0, "too_close_to_tell": 1}}, "PBEsol against r²SCAN": {"on_each_member's_sign": {"agree": 4, "disagree": 0}, "on_each_pair's_order": {"agree": 5, "disagree": 0, "too_close_to_tell": 1}, "mean_difference": -0.0325, "mean_absolute_difference_as_percent_of_the_mean_size": 19.9, "mean_absolute_difference_in_changes_between_members_as_percent_of_their_mean_size": 52.5}, "RPBE against r²SCAN": {"on_each_member's_sign": {"agree": 4, "disagree": 0}, "on_each_pair's_order": {"agree": 5, "disagree": 0, "too_close_to_tell": 1}, "mean_difference": 0.0275, "mean_absolute_difference_as_percent_of_the_mean_size": 11.7, "mean_absolute_difference_in_changes_between_members_as_percent_of_their_mean_size": 30.5}}}, {"quantity": "activation energy of that mover's dilute flux in the easiest direction less the perfect crystal's, in eV (with the segregation energy counted)", "methods_and_checks": ["r²SCAN forms and saddles in the DFT code, from a learned potential's search, with the other methods as single points on those structures, scaled to their own lattices. They're at 0 K, with one defect in a small periodic cell. Each migration barrier counts from the lowest state in its own cell, so a boundary that binds the mover can have a higher one than the crystal and still carry more. A migration barrier leaves out the cost of forming the defect. Antisites weren't sought beside a guest, while one of the host's own defects stands for any small group that was found with that atom less or more. Too few measurements could be compared to pass or fail our migration barriers in conducting compounds. The mean error of r²SCAN was 1.56 eV for 3 loosely measured activation energies of guests in films of TiN (205% of their size, with all of ours too high). Such measurements disagree widely, and a film may have open gaps between its grains. "], "members": [{"member": "(011) twin boundary", "r²SCAN": -0.75, "PBEsol": -0.61, "RPBE": -0.56}, {"member": "(101) twin boundary", "note": "For Cu in place of Ni, with one Ni vacancy, at the boundary: its route along [010] passes a form with an atom on another element's site, and such routes weren't sought systematically. At the boundary a lone Ni vacancy's lowest route passes through antisites in r²SCAN. Those weren't sought systematically beside the guest, so the guest's barrier may be too high, and its values don't compare with that vacancy's.", "r²SCAN": -1.95, "PBEsol": -1.86, "RPBE": -1.76}, {"member": "(110) twin boundary", "r²SCAN": -1.03, "PBEsol": -0.98, "RPBE": -0.96}, {"member": "(111) twin boundary", "note": "At the boundary a lone Ni vacancy's lowest route passes through antisites in r²SCAN. Those weren't sought systematically beside the guest, so the guest's barrier may be too high, and its values don't compare with that vacancy's.", "r²SCAN": -1.2, "PBEsol": -1.27, "RPBE": -1.12}], "agreement": {"margin": 0.05, "all methods": {"on_each_member's_sign": {"agree": 4, "disagree": 0}, "on_each_pair's_order": {"agree": 6, "disagree": 0}}, "PBEsol against r²SCAN": {"on_each_member's_sign": {"agree": 4, "disagree": 0}, "on_each_pair's_order": {"agree": 6, "disagree": 0}, "mean_difference": 0.0525, "mean_absolute_difference_as_percent_of_the_mean_size": 7.1, "mean_absolute_difference_in_changes_between_members_as_percent_of_their_mean_size": 17.8}, "RPBE against r²SCAN": {"on_each_member's_sign": {"agree": 4, "disagree": 0}, "on_each_pair's_order": {"agree": 6, "disagree": 0}, "mean_difference": 0.132, "mean_absolute_difference_as_percent_of_the_mean_size": 10.8, "mean_absolute_difference_in_changes_between_members_as_percent_of_their_mean_size": 12.5}}}]}